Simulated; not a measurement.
{"property": "ideal shear strength", "host": "BP", "host_structure": "zinc-blende", "load": "shear on (1 1 1) along [-1 -1 2]", "series": ["Ideal strengths of zinc-blende BP", "The ideal strength of zinc-blende crystals in shear on (1 1 1) along [-1 -1 2]"], "definition": "The crystal's (1 1 1) planes, whose normal is z, are sheared evenly towards [-1 -1 2], which is x, with its atoms and the other five stresses relaxed. The ideal strength is the first peak of the true stress against the engineering strain, along a path that keeps the cell's periodicity and the symmetry that the load leaves. It is an upper bound for a crystal with no defects, and real ones usually fail far below it.", "method": "r²SCAN, PBEsol and RPBE each relaxed the crystal and followed its own path, in VASP 6.6.1 (a patched build), in a cell of 2 atoms with 10,648 k-points and Gaussian smearing of 0.1 eV. All values are from plane waves to 600 eV and the PAW datasets B_GW and P_h. Stresses were corrected for the basis's Pulay stress. An optimiser of ours relaxed whatever the load's symmetry leaves free, until what was left should change the stress by about 1% or 0.02 GPa, though a point, even the peak, can be some 6% high where the crystal is about to give way. The highest point was then nudged, within that symmetry, and relaxed again more tightly. A fall of under 2% or 0.03 GPa isn't counted as a peak. The peak is the highest calculated point, so its strain can be off by half a step, and its stress can be about 2% low. HSE06 is a single point at r²SCAN's peak, on 216 k-points. Its stress is the slope of its energy along that path, with r²SCAN's change to the finer mesh added, so it only estimates its own peak. The runs had no spin, and at the highest stress a start from parallel moments found no lower state. r²SCAN's path was tested near its highest stress, and further back if it was unstable there. The test took the phonons by finite displacements (Phonopy), at the 16 wavevectors of a supercell of 32 atoms with 96 k-points, and long waves in every direction from the elastic constants under that stress. It misses instabilities at other wavevectors, and any that has healed by that strain. Wavevectors are in the conventional cell's reciprocal vectors. Gaps are those on the k-mesh. There is no spin–orbit coupling, zero-point motion or temperature.", "known_errors": "On the cases calculated so far, the main method missed its check against published measurements, most of them taken from abstracts or at second hand: a crystal's lowest limit in shear differed from the stress at an indenter's first pop-in by 38% (1.9 GPa) at the median of 22 crystals, and was the higher in 12, and the order was right in 83% of the pairs whose measurements differ by over 30%. In a sample of cases, a finer k-mesh with less smearing moved most peaks by under 1%, but several metals' by up to 7%. Where a curve pauses, the mesh can also decide whether that pause counts as the first peak, and so change the value severalfold. Single points in a second code, our DFT code, on the same structures gave most peak stresses within 2%, and all over 1 GPa within 6%. Where PBEsol's peak was estimated in the same way as HSE06's, as a test, it missed that functional's own by 1% at the median, but by over 10% in a few cases.", "doubts": ["Some of these results are doubtful; see the notes after them."], "peak_stress_GPa": {"r2SCAN": 40.5, "PBEsol": 36.6, "RPBE": 36.1, "HSE06": 44.0}, "agreement": "The methods span 7.9 GPa, or 20% of their mean size.", "strain_at_the_peak_percent": {"r2SCAN": 26.2, "PBEsol": 25.6, "RPBE": 25.6}, "how_the_path_ends": {"r2SCAN, PBEsol and RPBE": "The stress passes through a smooth peak."}, "earlier_instability": "In r²SCAN no tested phonon or long wave is clearly unstable at a strain of 24.5%, where the stress is 98% of its highest.", "peak_stress_over_modulus_under_this_load_r2SCAN": 0.254, "unstrained_crystal": {"space_group": "F-43m (216)", "conventional_cell_to_which_the_indices_refer": {"r2SCAN": {"a_ang": 4.535}, "PBEsol": {"a_ang": 4.521}, "RPBE": {"a_ang": 4.572}}, "modulus_under_this_load_from_the_elastic_constants_r2SCAN_GPa": 159, "the_same_from_a_parabola_through_the_path's_first_three_points_r2SCAN_GPa": 160, "structure_r2SCAN": {"cell_ang": [[0.926, -1.603, 2.618], [0.926, 1.603, 2.618], [-1.851, 0.0, 2.618]], "atoms_ang": ["B 0.000 0.000 0.000", "P 0.000 0.000 1.964"]}}, "path_r2SCAN": {"columns": ["strain_percent", "stress_GPa", "energy_meV_per_atom", "volume_change_percent", "strain_along_z_percent", "the_B–P_bond_that_stretches_most_ang", "gap_eV"], "rows": ["0.0 | 0.0 | 0.0 | 0.0 | 0.0 | 1.964 | 1.41", "1.4 | 2.26 | 1.1 | 0.0 | 0.0 | 1.964 | 1.3", "3.5 | 5.75 | 7.2 | 0.0 | 0.0 | 1.965 | 1.13", "7.0 | 11.8 | 29.5 | 0.1 | 0.2 | 1.97 | 0.83", "10.5 | 18.1 | 67.4 | 0.1 | 0.5 | 1.979 | 0.51", "14.0 | 24.4 | 121.4 | 0.3 | 0.9 | 1.992 | 0.14", "17.5 | 30.3 | 191.2 | 0.5 | 1.5 | 2.011 | 0.0", "21.0 | 35.5 | 276.0 | 0.8 | 2.2 | 2.037 | 0.0", "24.5 | 39.5 | 372.6 | 1.0 | 2.9 | 2.072 | 0.0", "26.2 | 40.5 | 423.8 | 1.2 | 3.4 | 2.101 | 0.0", "28.0 | 39.7 | 474.7 | 1.4 | 3.7 | 2.133 | 0.0", "31.5 | 29.2 | 560.6 | 3.0 | 5.3 | 2.28 | 0.0"]}, "tests_of_stability_r2SCAN": {"columns": ["strain_percent", "lowest_phonon", "stiffness_of_the_softest_long_wave_GPa"], "rows": ["24.5 | 6.36 THz at q = (0.5, 0.5, 0) | 30.5"]}, "path_PBEsol_strain_percent_and_stress_GPa": "0.0 0.0; 1.4 2.1; 3.5 5.34; 7.0 11.0; 10.5 16.8; 14.0 22.7; 17.5 27.9; 21.0 32.3; 24.5 36.2; 25.6 36.6; 28.0 35.3", "path_RPBE_strain_percent_and_stress_GPa": "0.0 0.0; 1.4 2.06; 3.5 5.24; 7.0 10.8; 10.5 16.4; 14.0 22.1; 17.5 27.5; 21.0 32.1; 24.5 35.6; 25.6 36.1; 28.0 34.8", "at_the_highest_stress_r2SCAN": {"space_group": "Cm (8)", "stresses_xx_yy_zz_yz_xz_xy_GPa_tension_positive": [0.0, 0.0, 0.02, 0.0, 40.5, 0.0], "bonds_in_the_cell_with_their_lengths_unstrained_and_here_ang": ["1 B–P: 1.96 to 2.10", "2 B–P: 1.96 to 2.00", "1 B–P: 1.96 to 1.88"], "structure": {"cell_ang": [[1.603, -1.587, 2.706], [1.603, 1.587, 2.706], [-1.145, 0.0, 2.706]], "atoms_ang": ["B -0.043 0.000 0.008", "P 0.558 0.000 2.021"]}}, "gaps_there_on_HSE06's_mesh_eV": {"HSE06": 0.0, "r2SCAN": 0.0}, "notes_on_the_results": {"doubts": ["HSE06's estimate is rough, since on its coarser k-mesh the same estimate of r²SCAN's own stress is 6% off."]}, "run_times": ["r²SCAN relaxation of the crystal, in VASP (2 atoms): 64 s on 16 vCPUs (AMD EPYC).", "r²SCAN relaxations along the path, in VASP, 2 runs (2 atoms): 696 to 1,269 s each on 16 vCPUs (AMD EPYC).", "r²SCAN single point at the peak, and a trial of moments, in VASP (2 atoms): 435 s on 16 vCPUs (AMD EPYC).", "HSE06 single point at the peak, in VASP (2 atoms): 41 s on 32 vCPUs (AMD EPYC).", "r²SCAN single point at the peak, in VASP (2 atoms): 8 s on 16 vCPUs (AMD EPYC).", "r²SCAN phonons and stiffness of the unstrained crystal, in VASP (32 atoms): 982 s on 32 vCPUs (Intel Xeon).", "r²SCAN phonons and stiffness of the strained crystal, in VASP (32 atoms): 1,554 s on 32 vCPUs (Intel Xeon).", "PBEsol relaxation of the crystal, in VASP (2 atoms): 12 s on 16 vCPUs (AMD EPYC).", "PBEsol relaxations along the path, in VASP (2 atoms): 635 s on 16 vCPUs (AMD EPYC).", "RPBE relaxation of the crystal, in VASP (2 atoms): 17 s on 16 vCPUs (AMD EPYC).", "RPBE relaxations along the path, in VASP (2 atoms): 646 s on 16 vCPUs (AMD EPYC)."]}